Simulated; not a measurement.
{"formula": "KLuCr2O8", "space_group": "P-3m1", "property": "orbital make-up of the electronic states", "method": {"name": "r²SCAN, with Löwdin's projections of the states", "program": "our DFT code", "known_error": "In our tests on 61 crystals, our DFT code and VASP agreed within 0.05 eV on a centre and 1 point on a share nine times in ten, but another choice of orbitals often changes a share by 10 to 60% of itself, and typically moves a centre by 0.1 eV, or by 0.3 for an early metal's d and 0.7 for a metal's p."}, "notes": ["Our DFT code projects the states on free atoms' orbitals, made orthogonal by Löwdin's method, and our own script averages over energy, so counts and shares are approximate.", "A shell's centre is the mean energy of the middle 80% of its filled states, over all its element's atoms, and its marks are the means around their 10% and 90% points. Its count includes its share of the bonds, so a formally empty shell has one too.", "What a shell has below the lowest energy that is counted, as in the 2s bands of N, O and F, is left out, so its count can be short.", "Energies are from the valence-band top, and states are counted down to −12 eV, or −17 for K 3p. A shell may have gaps between its marks, so its centre is a mean and needn't be a level. Weight in a distant band can pull a mark far out, and the centre too.", "The shares of the highest filled and the lowest empty state are means over any states that are degenerate with them. Those within 0.3 eV can differ, since a flatter band nearby can outweigh that state.", "The rest of the states lies in shells that aren't named, such as most elements' outer s, or in no orbital, as between the atoms. Most metals' empty p shells aren't projected on, so their neighbours' counts and shares take in part of that weight.", "The d shell of Lu is wide enough to take in part of the neighbours' states, so its weight in the filled states can be too high.", "r²SCAN puts Lu's filled 4f levels too high, so their centre is too shallow, and their share of the highest filled states can be too high.", "These states are calculated without spin–orbit coupling, which would split Lu 4f.", "The remaining notes are on the crystal's structure and ground state.", "In a chromate or an alkali metal's vanadate, the gap in r²SCAN can be too wide, as four were by 15 to 23% in our tests."], "values": {"filled_shells": {"K 3p": {"electrons_per_atom": 6.0, "centre_eV": -10.86, "lower_mark_eV": -10.9, "upper_mark_eV": -10.8}, "Lu 5d": {"electrons_per_atom": 1.1, "centre_eV": -2.78, "lower_mark_eV": -4.1, "upper_mark_eV": -0.9}, "Lu 4f": {"electrons_per_atom": 14.0, "centre_eV": -1.49, "lower_mark_eV": -2.0, "upper_mark_eV": -1.0}, "Cr 3d": {"electrons_per_atom": 3.9, "centre_eV": -3.59, "lower_mark_eV": -4.2, "upper_mark_eV": -2.7}, "O 2p": {"electrons_per_atom": 4.7, "centre_eV": -1.97, "lower_mark_eV": -3.9, "upper_mark_eV": -0.2}}, "shares_within_0.3_eV_of_the_valence_band_top_percent": {"O 2p": 94, "Lu 4f": 5, "the rest": 1}, "shares_within_0.3_eV_of_the_conduction_band_bottom_percent": {"Cr 3d": 53, "O 2p": 34, "Lu 5d": 8, "the rest": 5}, "shares_of_the_highest_filled_state_percent": {"O 2p": 100}, "shares_of_the_lowest_empty_state_percent": {"Cr 3d": 56, "O 2p": 29, "Lu 5d": 11, "the rest": 4}}, "structure": {"cell": {"a": 5.651, "c": 7.383}, "sites": [["K", "1a", 0, 0, 0], ["Lu", "1b", 0, 0, 0.5], ["Cr", "2d", "1/3", "2/3", 0.2412], ["O", "2d", "1/3", "2/3", 0.0256], ["O", "6i", 0.1737, 0.8263, 0.3148]], "relaxed_in": "r²SCAN", "starting_structure": "a guess, made by putting other elements into a known structure and scaling its cell"}, "ground_state": {"method": "r²SCAN", "program": "our DFT code", "energy_above_hull_meV_per_atom": 0, "magnetic_order": "none"}, "notes_on_the_results": {"notes": ["The highest energy at which K 3p holds most of the states is −10.83 eV, and the next band begins 6.30 eV above that."]}, "run_times": {"this_property": ["Our DFT code, r²SCAN single point with density of states (12 atoms, 100 k-points, 1,152-point k-mesh for the density of states): 18 s on 16 vCPUs (Intel Xeon)."]}}